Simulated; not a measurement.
{"subject": "Diffusion of Si's own atoms, at charge 0, along the Σ3 (111)[1-10] symmetric tilt boundary of Si (diamond)", "series": ["Diffusion of the host's own atoms along grain boundaries of Si (diamond), in which the boundary changes"], "method": "Plane-wave PAW r²SCAN, at a cutoff of 300 eV, with no spin–orbit coupling, zero-point energy, tunnelling or entropy. The periodic cell has 180 sites and one defect, 11.5 Å from its images. Its size is fixed, as are the atoms at its second boundary, 15.7 Å away. The perfect crystal's cell has 216 sites, and meshes that are about as dense. A learned potential proposed the defect's forms and the hops between them, some of several atoms at once, within about 4.5 Å of the boundary. An optimiser of ours then relaxed on r²SCAN's forces the forms that might be lowest, and the forms and saddles of the lowest routes, aiming at 0.03 eV/Å, on 4 k-points and with a Gaussian smearing of 0.01 eV. Those runs had no spin. Hops in which atoms pass from site to site in a ring round the cell were left out. Each relaxed hop was traced from end to end, in steps that move no atom by more than about 0.7 Å, so a short one may have no points but its ends and its top. No frequencies were calculated. Each energy is a single point on 4 k-points, with a search for lower electronic states, extrapolated from a smearing of 0.01 eV. In the hybrids that search is the program's lighter one. The other methods are such single points on r²SCAN's deciding structures, on 4 k-points, scaled to their own volume of Si: HSE06 (300 eV, lengths × 0.999), DD-PBE0 (300 eV, lengths × 1.0024) and PBEsol (300 eV, lengths × 0.9978). Lengths, charges and moments are r²SCAN's. DD-PBE0 is a dielectric-dependent hybrid, whose share of exact exchange, 0.085, is one over r²SCAN's electronic permittivity of the host. Levels are means over the k-points, counted from the perfect crystal's valence edge. One with little share near the defect is the host's. A route is a chain of hops that carries the defect on without end, at least partly along the named direction, and its migration barrier is its highest point over that defect's lowest form. An activation energy adds the cost of forming that defect, with the host's atoms taken from or given to the perfect crystal.", "known_errors": "In random cases with a gap, a second search, twice as hard and on another potential, changed the easiest direction's value by 0.14 eV on average (10% of the mean value), and by over 0.1 eV in 2 of 12, and the other direction's by 0.05 eV on average (3% of the mean value), and by over 0.1 eV in 1 of 10. In tests, mostly of metals' grain boundaries, a new search in a cell of about twice the area changed the easiest direction's value by 0.15 eV on average (8% of the mean value), and by over 0.1 eV in 7 of 12, and the other direction's by 0.13 eV on average (6% of the mean value), and by over 0.1 eV in 3 of 11. One ordered boundary or interface at 0 K isn't a real one, which is more disordered and has many routes.", "lab_check": "Too few measurements could be compared to pass or fail our migration barriers in semiconductors. The mean error of r²SCAN was 1.39 eV for 5 activation energies of guests in polycrystalline Si, two of them of one guest (51% of their size, with 4 of ours too low). A dopant's measured one includes the cost of forming the defect that carries it, which a migration barrier doesn't. Counted instead from the dopant on its site, as we did only afterwards, As's two values are 30 and 33% too low.", "clean_boundary": {"method": "r²SCAN", "crystal": "diamond", "sigma": 3, "disorientation_deg": 60.0, "energy_J_m2": 0.018, "excess_volume_A": 0.02, "roomiest_hole_radius_A": 2.52, "roomiest_hole_radius_in_the_bulk_A": 2.36, "repeat_in_coincidence_cells": 1, "found_by": "A search of 1,403 trials on interatomic potentials, ranked by the learned PET-MAD, varied the grains' slide, the boundary's number of atoms and its repeat, at the crystal's composition. r²SCAN relaxed the lowest candidates, and this is the lowest of those that ended soundly, or the simplest that ties with it."}, "gap_of_the_perfect_crystal_eV": {"r²SCAN": 0.77, "HSE06": 1.13, "DD-PBE0": 0.99, "PBEsol": 0.47}, "doubts": ["Some of these results are doubtful; see the notes after them."], "in_the_perfect_crystal": [{"defect": "the Si vacancy", "searched": {"PET-MAD": {"starts": 5, "forms": 2, "paths": 6}, "r²SCAN": {"forms": 2, "paths": 1, "further_tops_looked_at": 1}}, "forms": [{"form": "A", "emptiest_Si_site_before_it_was_emptied": {"neighbours_A": {"Si": [2.36, 2.36, 2.36, 2.36]}, "next_atom_beyond_those_A": 3.85, "Voronoi_volume_A3": 20.2}, "nearest_atom_to_that_site_now_A": 2.09, "levels": {"r²SCAN": {"highest_filled": {"eV": -0.06, "share_near_the_defect": 0.19}, "lowest_empty": {"eV": 0.59, "share_near_the_defect": 0.39}}, "HSE06": {"highest_filled": {"eV": -0.03, "share_near_the_defect": 0.21}, "lowest_empty": {"eV": 0.92, "share_near_the_defect": 0.4}}}, "over_the_lowest_form_eV": {"r²SCAN": 0.0}}, {"form": "B", "emptiest_Si_site_before_it_was_emptied": {"neighbours_A": {"Si": [2.36, 2.36, 2.36, 2.36]}, "next_atom_beyond_those_A": 3.85, "Voronoi_volume_A3": 20.2}, "nearest_atom_to_that_site_now_A": 1.28, "host_atoms_well_off_their_sites": 1, "levels": {"r²SCAN": {"highest_filled": {"eV": 0.04, "share_near_the_defect": 0.17}, "lowest_empty": {"eV": 0.28, "share_near_the_defect": 0.28}, "cell_moment_muB": 2.0}}, "over_the_lowest_form_eV": {"r²SCAN": 0.29}}], "formation_energy_eV": {"r²SCAN": 4.06, "HSE06": 4.25, "DD-PBE0": 3.92, "PBEsol": 3.53}, "main_hops": [{"hop": 1, "between_forms": ["A", "B"], "atoms_that_move_A": [["Si", 1.05]], "Si_at_the_top": {"neighbours_A": {"Si": [2.65, 2.65, 2.66, 2.77, 2.77, 2.79]}, "next_atom_beyond_those_A": 3.99, "Voronoi_volume_A3": 20.3, "Bader_charge_e": 0.09, "moment_muB": 0.07}, "levels": {"r²SCAN": {"highest_filled": {"eV": 0.04, "share_near_the_defect": 0.28}, "lowest_empty": {"eV": 0.28, "share_near_the_defect": 0.44}, "cell_moment_muB": 2.0}, "HSE06": {"highest_filled": {"eV": 0.07, "share_near_the_defect": 0.3}, "lowest_empty": {"eV": 0.54, "share_near_the_defect": 0.48}, "cell_moment_muB": 2.0}}, "top": "Its higher end, as no barrier was found between the two.", "top_over_its_two_ends_eV": {"r²SCAN": [0.29, 0.0]}, "top_over_the_lowest_form_eV": {"r²SCAN": 0.29}}], "lowest_route_in_any_direction": {"hops_in_a_repeat": 4, "repeat_A": 3.85, "highest_hop": 1, "migration_barrier_eV": {"r²SCAN": 0.29, "HSE06": 0.38, "DD-PBE0": 0.33, "PBEsol": 0.17}}}, {"defect": "the Si interstitial", "searched": {"PET-MAD": {"starts": 64, "forms": 2, "paths": 94}, "r²SCAN": {"forms": 2, "paths": 22, "further_tops_looked_at": 22}}, "forms": [{"form": "A", "Si_atom_farthest_off_a_site": {"neighbours_A": {"Si": [2.37, 2.37, 2.37, 2.37, 2.38, 2.38]}, "next_atom_beyond_those_A": 3.45, "Voronoi_volume_A3": 16.1, "from_the_nearest_Si_site_A": 2.25, "Bader_charge_e": -0.2}, "host_atoms_well_off_their_sites": 1, "levels": {"r²SCAN": {"highest_filled": {"eV": 0.15, "share_near_the_defect": 0.43}, "lowest_empty": {"eV": 0.96, "share_near_the_defect": 0.06}}, "HSE06": {"highest_filled": {"eV": 0.28, "share_near_the_defect": 0.45}, "lowest_empty": {"eV": 1.33, "share_near_the_defect": 0.05}}}, "over_the_lowest_form_eV": {"r²SCAN": 0.0}}, {"form": "B", "Si_atom_farthest_off_a_site": {"neighbours_A": {"Si": [2.32, 2.39, 2.48, 2.48, 2.88, 2.89, 2.89]}, "next_atom_beyond_those_A": 3.36, "Voronoi_volume_A3": 18.3, "from_the_nearest_Si_site_A": 1.39, "Bader_charge_e": -0.12}, "host_atoms_well_off_their_sites": 2, "levels": {"r²SCAN": {"highest_filled": {"eV": -0.02, "share_near_the_defect": 0.33}, "lowest_empty": {"eV": 0.75, "share_near_the_defect": 0.32}}, "HSE06": {"highest_filled": {"eV": 0.05, "share_near_the_defect": 0.39}, "lowest_empty": {"eV": 1.13, "share_near_the_defect": 0.31}}}, "over_the_lowest_form_eV": {"r²SCAN": 0.06}}], "formation_energy_eV": {"r²SCAN": 4.13, "HSE06": 4.18, "DD-PBE0": 3.82, "PBEsol": 3.26}, "main_hops": [{"hop": 1, "between_forms": ["A", "A"], "atoms_that_move_A": [["Si", 2.23], ["Si", 2.23]], "Si_at_the_top": {"neighbours_A": {"Si": [2.24, 2.31, 2.47, 2.55, 2.58, 2.82]}, "next_atom_beyond_those_A": 2.99, "Voronoi_volume_A3": 16.8}, "levels": {"r²SCAN": {"highest_filled": {"share_near_the_defect": 0.57}, "lowest_empty": {"eV": 0.82, "share_near_the_defect": 0.36}}, "HSE06": {"highest_filled": {"eV": 0.42, "share_near_the_defect": 0.59}, "lowest_empty": {"eV": 1.19, "share_near_the_defect": 0.34}}}, "top_over_its_two_ends_eV": {"r²SCAN": [0.28, 0.28]}, "top_over_the_lowest_form_eV": {"r²SCAN": 0.28}}], "lowest_route_in_any_direction": {"hops_in_a_repeat": 1, "repeat_A": 3.85, "highest_hop": 1, "migration_barrier_eV": {"r²SCAN": 0.28, "HSE06": 0.32, "DD-PBE0": 0.3}}}], "at_the_boundary": [{"defect": "the Si vacancy", "searched": {"PET-MAD": {"starts": 19, "forms": 8, "paths": 101}, "r²SCAN": {"forms": 4, "paths": 12, "further_tops_looked_at": 9}}, "forms": [{"form": "A", "emptiest_Si_site_before_it_was_emptied": {"height_A": 1.98, "neighbours_A": {"Si": [2.36, 2.36, 2.36, 2.36]}, "next_atom_beyond_those_A": 3.85, "Voronoi_volume_A3": 20.0}, "nearest_atom_to_that_site_now_A": 2.13, "levels": {"r²SCAN": {"highest_filled": {"eV": 0.41, "share_near_the_defect": 0.45}, "lowest_empty": {"eV": 0.63, "share_near_the_defect": 0.45}, "cell_moment_muB": 0.5}, "HSE06": {"highest_filled": {"eV": 0.63, "share_near_the_defect": 0.46}, "lowest_empty": {"eV": 0.9, "share_near_the_defect": 0.47}, "cell_moment_muB": -0.5}}, "over_the_lowest_form_eV": {"r²SCAN": 0.0}}, {"form": "B", "emptiest_Si_site_before_it_was_emptied": {"height_A": 1.19, "neighbours_A": {"Si": [2.36, 2.36, 2.36, 2.38]}, "next_atom_beyond_those_A": 3.85, "Voronoi_volume_A3": 20.5}, "nearest_atom_to_that_site_now_A": 2.16, "levels": {"r²SCAN": {"highest_filled": {"eV": 0.41, "share_near_the_defect": 0.45}, "lowest_empty": {"eV": 0.63, "share_near_the_defect": 0.45}, "cell_moment_muB": 0.5}, "HSE06": {"highest_filled": {"eV": 0.62, "share_near_the_defect": 0.47}, "lowest_empty": {"eV": 0.9, "share_near_the_defect": 0.46}, "cell_moment_muB": 0.5}}, "over_the_lowest_form_eV": {"r²SCAN": 0.05}}, {"form": "C", "emptiest_Si_site_before_it_was_emptied": {"height_A": 4.33, "neighbours_A": {"Si": [2.36, 2.36, 2.36, 2.36]}, "next_atom_beyond_those_A": 3.85, "Voronoi_volume_A3": 20.2}, "nearest_atom_to_that_site_now_A": 2.08, "levels": {"r²SCAN": {"highest_filled": {"eV": 0.09, "share_near_the_defect": 0.42}, "lowest_empty": {"eV": 0.52, "share_near_the_defect": 0.44}}}, "over_the_lowest_form_eV": {"r²SCAN": 0.08}}], "formation_energy_eV": {"r²SCAN": 3.9, "HSE06": 4.24, "DD-PBE0": 3.83, "PBEsol": 3.48}, "main_hops": [{"hop": 1, "between_forms": ["B", "A"], "atoms_that_move_A": [["Si", 2.24]], "Si_at_the_top": {"height_A": 1.59, "neighbours_A": {"Si": [2.65, 2.69, 2.75, 2.77, 2.8, 2.82]}, "next_atom_beyond_those_A": 3.79, "Voronoi_volume_A3": 20.9, "Bader_charge_e": 0.06, "moment_muB": 0.02}, "levels": {"r²SCAN": {"highest_filled": {"eV": 0.27, "share_near_the_defect": 0.44}, "lowest_empty": {"eV": 0.34, "share_near_the_defect": 0.45}, "cell_moment_muB": 0.5}, "HSE06": {"highest_filled": {"eV": 0.41, "share_near_the_defect": 0.47}, "lowest_empty": {"eV": 0.53, "share_near_the_defect": 0.49}, "cell_moment_muB": 0.5}}, "top_over_its_two_ends_eV": {"r²SCAN": [0.35, 0.4]}, "top_over_the_lowest_form_eV": {"r²SCAN": 0.4}}], "lowest_route_along_[1-10]": {"hops_in_a_repeat": 3, "repeat_A": {"[1-10]": 1.92, "[11-2]": 3.33}, "highest_hop": 1, "migration_barrier_eV": {"r²SCAN": 0.4, "HSE06": 0.4, "DD-PBE0": 0.35, "PBEsol": 0.12}}, "lowest_route_along_[11-2]": {"hops_in_a_repeat": 3, "repeat_A": {"[1-10]": 1.92, "[11-2]": 3.33}, "highest_hop": 1, "migration_barrier_eV": {"r²SCAN": 0.4, "HSE06": 0.4, "DD-PBE0": 0.35, "PBEsol": 0.12}}}, {"defect": "the Si interstitial", "searched": {"PET-MAD": {"starts": 78, "forms": 5, "paths": 197}, "r²SCAN": {"forms": 5, "paths": 2}}, "forms": [{"form": "A", "Si_atom_farthest_off_a_site": {"height_A": 0.71, "neighbours_A": {"Si": [2.32, 2.42, 2.44, 2.47, 2.82, 2.86]}, "next_atom_beyond_those_A": 3.28, "Voronoi_volume_A3": 18.0, "from_the_nearest_Si_site_A": 1.44, "Bader_charge_e": -0.06}, "host_atoms_well_off_their_sites": 2, "levels": {"r²SCAN": {"highest_filled": {"eV": 0.04, "share_near_the_defect": 0.35}, "lowest_empty": {"eV": 0.9, "share_near_the_defect": 0.25}}, "HSE06": {"highest_filled": {"eV": 0.1, "share_near_the_defect": 0.37}, "lowest_empty": {"eV": 1.27, "share_near_the_defect": 0.24}}}, "over_the_lowest_form_eV": {"r²SCAN": 0.0}}, {"form": "B", "Si_atom_farthest_off_a_site": {"height_A": 0.0, "neighbours_A": {"Si": [2.56, 2.56, 2.56, 2.56, 2.57, 2.57, 2.98, 2.98, 2.98, 2.98, 2.98, 2.99]}, "next_atom_beyond_those_A": 4.61, "Voronoi_volume_A3": 15.8, "from_the_nearest_Si_site_A": 2.51, "Bader_charge_e": 0.1, "moment_muB": 0.11}, "host_atoms_well_off_their_sites": 1, "levels": {"r²SCAN": {"highest_filled": {"eV": 0.94, "share_near_the_defect": 0.26}, "lowest_empty": {"eV": 0.96, "share_near_the_defect": 0.31}, "cell_moment_muB": 0.53}}, "over_the_lowest_form_eV": {"r²SCAN": 0.24}}, {"form": "C", "Si_atom_farthest_off_a_site": {"height_A": 1.75, "neighbours_A": {"Si": [2.37, 2.37, 2.37, 2.37, 2.37, 2.37]}, "next_atom_beyond_those_A": 3.3, "Voronoi_volume_A3": 16.3, "from_the_nearest_Si_site_A": 2.23, "Bader_charge_e": -0.2}, "host_atoms_well_off_their_sites": 1, "levels": {"r²SCAN": {"highest_filled": {"eV": 0.27, "share_near_the_defect": 0.47}, "lowest_empty": {"eV": 0.98, "share_near_the_defect": 0.1}}}, "over_the_lowest_form_eV": {"r²SCAN": 0.41}}, {"form": "D", "Si_atom_farthest_off_a_site": {"height_A": 4.87, "neighbours_A": {"Si": [2.37, 2.37, 2.37, 2.37, 2.37, 2.37]}, "next_atom_beyond_those_A": 3.32, "Voronoi_volume_A3": 15.9, "from_the_nearest_Si_site_A": 2.24, "Bader_charge_e": -0.2}, "host_atoms_well_off_their_sites": 1, "levels": {"r²SCAN": {"highest_filled": {"eV": 0.29, "share_near_the_defect": 0.47}, "lowest_empty": {"eV": 1.0, "share_near_the_defect": 0.08}}}, "over_the_lowest_form_eV": {"r²SCAN": 0.47}}], "formation_energy_eV": {"r²SCAN": 3.77, "HSE06": 3.73, "DD-PBE0": 3.4, "PBEsol": 2.89}, "main_hops": [{"hop": 1, "between_forms": ["B", "A"], "atoms_that_move_A": [["Si", 1.43], ["Si", 1.12]], "Si_at_the_top": {"height_A": 1.21, "neighbours_A": {"Si": [2.34, 2.37, 2.43, 2.44, 2.46]}, "next_atom_beyond_those_A": 3.7, "Voronoi_volume_A3": 19.0, "Bader_charge_e": -0.16}, "levels": {"r²SCAN": {"highest_filled": {"eV": 0.92, "share_near_the_defect": 0.32}, "lowest_empty": {"eV": 1.01, "share_near_the_defect": 0.27}}, "HSE06": {"highest_filled": {"eV": 1.26, "share_near_the_defect": 0.35}, "lowest_empty": {"eV": 1.31, "share_near_the_defect": 0.27}, "cell_moment_muB": 0.5}}, "top_over_its_two_ends_eV": {"r²SCAN": [0.07]}}], "lowest_route_along_[1-10]": {"hops_in_a_repeat": 2, "repeat_A": {"[1-10]": 3.85, "[11-2]": 0.0}, "highest_hop": 1, "migration_barrier_eV": {"r²SCAN": 0.31, "HSE06": 0.53, "DD-PBE0": 0.41, "PBEsol": 0.14}}, "lowest_route_along_[11-2]": {"hops_in_a_repeat": 2, "repeat_A": {"[1-10]": 1.92, "[11-2]": 3.33}, "highest_hop": 1, "migration_barrier_eV": {"r²SCAN": 0.31, "HSE06": 0.53, "DD-PBE0": 0.41, "PBEsol": 0.14}}}], "result": {"in the perfect crystal": {"carried_in_r²SCAN_by": "the Si vacancy", "activation_energy_eV": {"r²SCAN": 4.35, "HSE06": 4.5, "DD-PBE0": 4.12, "PBEsol": 3.58}}, "along [1-10]": {"carried_in_r²SCAN_by": "the Si interstitial", "activation_energy_eV": {"r²SCAN": 4.08, "HSE06": 4.26, "DD-PBE0": 3.81, "PBEsol": 3.03}}, "along [11-2]": {"carried_in_r²SCAN_by": "the Si interstitial", "activation_energy_eV": {"r²SCAN": 4.08, "HSE06": 4.26, "DD-PBE0": 3.81, "PBEsol": 3.03}}, "easiest_direction_less_the_perfect_crystal_eV": {"r²SCAN": -0.27, "HSE06": -0.24}, "log10_rates": {"about": "The common logarithm of (kT/h) exp(−E/kT), per second, with that activation energy as E. The prefactor is assumed, and entropies and correlation are left out, so it may be off by a few powers of ten.", "at_400_C": {"easiest direction": {"r²SCAN": -17.4, "HSE06": -18.7, "DD-PBE0": -15.4, "PBEsol": -9.5, "spread": 9.2}, "perfect crystal": {"r²SCAN": -19.4, "HSE06": -20.5, "DD-PBE0": -17.7, "PBEsol": -13.7, "spread": 6.8}}, "at_1000_C": {"easiest direction": {"r²SCAN": -2.7, "HSE06": -3.4, "DD-PBE0": -1.7, "PBEsol": 1.4, "spread": 4.8}, "perfect crystal": {"r²SCAN": -3.8, "HSE06": -4.4, "DD-PBE0": -2.9, "PBEsol": -0.7, "spread": 3.7}}}}, "structures": {"of": "the Si interstitial, at the boundary, relaxed in r²SCAN", "cell_A": [[11.549, 0.0, 0.0], [5.7745, 10.0017, 0.0], [0.0, 0.0, 31.4711]], "boundary_at_z_A": 15.74, "symbols": "Si Si Si Si Si Si Si Si Si Si Si Si Si Si Si Si Si Si Si Si Si Si Si Si Si Si Si Si Si Si Si Si Si Si Si Si Si Si Si Si Si Si Si Si Si Si Si Si Si Si Si Si Si Si Si Si Si Si Si Si Si Si Si Si Si Si Si Si Si Si Si Si Si Si Si Si Si Si Si Si Si Si Si Si Si Si Si Si Si Si Si Si Si Si Si Si Si Si Si Si Si Si Si Si Si Si Si Si Si Si Si Si Si Si Si Si Si Si Si Si Si Si Si Si Si Si Si Si Si Si Si Si Si Si Si Si Si Si Si Si Si Si Si Si Si Si Si Si Si Si Si Si Si Si Si Si Si Si Si Si Si Si Si Si Si Si Si Si Si Si Si Si Si Si Si Si Si Si Si Si Si", "lowest_form_A": [[3.85, 1.11, 1.19], [1.92, 0.0, 1.98], [1.92, 0.0, 29.49], [3.85, 1.11, 30.28], [5.77, 4.44, 1.19], [3.85, 3.33, 1.98], [3.85, 3.33, 29.49], [5.77, 4.44, 30.28], [7.7, 7.78, 1.19], [5.77, 6.67, 1.98], [5.77, 6.67, 29.49], [7.7, 7.78, 30.28], [7.7, 1.11, 1.19], [5.77, 0.0, 1.98], [5.77, 0.0, 29.49], [7.7, 1.11, 30.28], [9.62, 4.44, 1.19], [7.7, 3.33, 1.98], [7.7, 3.33, 29.49], [9.62, 4.44, 30.28], [11.55, 7.78, 1.19], [9.62, 6.67, 1.98], [9.62, 6.67, 29.49], [11.55, 7.78, 30.28], [11.55, 1.11, 1.19], [9.62, 0.0, 1.98], [9.62, 0.0, 29.49], [11.55, 1.11, 30.28], [13.47, 4.44, 1.19], [11.55, 3.33, 1.98], [11.55, 3.33, 29.49], [13.47, 4.44, 30.28], [15.4, 7.78, 1.19], [13.47, 6.67, 1.98], [13.47, 6.67, 29.49], [15.4, 7.78, 30.28], [1.92, 0.0, 4.33], [1.92, 2.22, 5.12], [1.92, 2.23, 7.47], [3.85, 1.12, 8.25], [3.86, 1.12, 10.61], [1.92, 0.03, 11.38], [1.92, -0.1, 13.74], [1.92, 2.14, 17.05], [1.92, -0.07, 17.79], [1.92, -0.04, 20.13], [3.85, 1.1, 20.86], [3.85, 1.11, 23.22], [1.92, 2.22, 24.0], [1.92, 2.22, 26.35], [1.92, -0.0, 27.14], [3.85, 3.34, 4.33], [3.85, 5.56, 5.11], [3.85, 5.56, 7.47], [5.77, 4.45, 8.25], [5.77, 4.46, 10.6], [3.85, 3.34, 11.38], [3.93, 3.37, 13.72], [3.84, 5.56, 14.56], [3.84, 5.56, 16.93], [3.87, 3.35, 17.72], [3.85, 3.33, 20.08], [5.78, 4.44, 20.86], [5.77, 4.44, 23.22], [3.85, 5.55, 24.0], [3.85, 5.56, 26.35], [3.85, 3.33, 27.14], [5.77, 6.67, 4.33], [5.77, 8.89, 5.12], [5.77, 8.9, 7.48], [7.7, 7.79, 8.27], [7.7, 7.79, 10.63], [5.77, 6.67, 11.4], [5.76, 6.67, 13.76], [5.73, 8.9, 14.58], [5.77, 8.89, 16.94], [5.77, 6.66, 17.72], [5.77, 6.66, 20.07], [7.7, 7.74, 20.88], [7.7, 7.76, 23.23], [5.77, 8.88, 24.0], [5.77, 8.89, 26.36], [5.77, 6.66, 27.14], [5.77, 0.0, 4.33], [5.78, 2.23, 5.11], [5.78, 2.23, 7.47], [7.7, 1.12, 8.26], [7.7, 1.12, 10.61], [5.78, 0.0, 11.4], [5.8, 0.03, 13.76], [5.84, 2.27, 14.52], [5.78, 2.23, 16.89], [5.78, 0.02, 17.7], [5.78, 0.0, 20.06], [7.7, 1.11, 20.85], [7.7, 1.11, 23.21], [5.78, 2.22, 24.0], [5.77, 2.22, 26.36], [5.77, -0.0, 27.14], [7.7, 3.34, 4.33], [7.7, 5.56, 5.12], [7.7, 5.57, 7.47], [9.62, 4.45, 8.25], [9.62, 4.46, 10.6], [7.7, 3.35, 11.38], [7.7, 3.39, 13.72], [7.7, 5.59, 14.54], [7.7, 5.56, 16.92], [7.7, 3.34, 17.71], [7.7, 3.33, 20.07], [9.62, 4.44, 20.86], [9.62, 4.44, 23.22], [7.7, 5.54, 24.01], [7.7, 5.55, 26.36], [7.7, 3.33, 27.14], [9.62, 6.67, 4.33], [9.62, 8.89, 5.12], [9.62, 8.89, 7.48], [11.55, 7.78, 8.26], [11.55, 7.78, 10.62], [9.63, 6.67, 11.4], [9.64, 6.67, 13.76], [9.67, 8.9, 14.58], [9.63, 8.89, 16.94], [9.62, 6.66, 17.72], [9.63, 6.66, 20.07], [11.55, 7.78, 20.85], [11.55, 7.78, 23.21], [9.62, 8.88, 24.0], [9.62, 8.89, 26.36], [9.62, 6.66, 27.14], [9.62, 0.0, 4.33], [9.62, 2.23, 5.11], [9.62, 2.23, 7.47], [11.55, 1.12, 8.25], [11.53, 1.12, 10.61], [9.61, 0.0, 11.4], [9.6, 0.03, 13.76], [9.56, 2.27, 14.52], [9.62, 2.23, 16.89], [9.62, 0.02, 17.7], [9.62, 0.0, 20.06], [11.54, 1.1, 20.86], [11.55, 1.11, 23.22], [9.62, 2.22, 24.0], [9.62, 2.22, 26.36], [9.62, -0.0, 27.14], [11.55, 3.34, 4.33], [11.55, 5.56, 5.11], [11.55, 5.56, 7.47], [13.47, 4.45, 8.25], [13.47, 4.45, 10.61], [11.54, 3.34, 11.38], [11.47, 3.37, 13.72], [11.56, 5.56, 14.56], [11.55, 5.56, 16.93], [11.52, 3.35, 17.72], [11.55, 3.33, 20.08], [13.47, 4.44, 20.85], [13.47, 4.44, 23.21], [11.55, 5.55, 24.0], [11.55, 5.56, 26.35], [11.55, 3.33, 27.14], [13.47, 6.67, 4.33], [13.47, 8.89, 5.12], [13.47, 8.9, 7.47], [15.4, 7.78, 8.26], [15.4, 7.78, 10.62], [13.47, 6.67, 11.4], [13.47, 6.66, 13.76], [13.48, 8.89, 14.54], [13.47, 8.9, 16.92], [13.47, 6.68, 17.71], [13.47, 6.67, 20.07], [15.4, 7.78, 20.85], [15.4, 7.78, 23.21], [13.47, 8.89, 24.0], [13.47, 8.89, 26.35], [13.47, 6.67, 27.14], [0.7, 1.62, 15.02], [3.14, 1.62, 15.03]], "top_of_the_easiest_route_A": [[3.85, 1.11, 1.19], [1.92, 0.0, 1.98], [1.92, 0.0, 29.49], [3.85, 1.11, 30.28], [5.77, 4.44, 1.19], [3.85, 3.33, 1.98], [3.85, 3.33, 29.49], [5.77, 4.44, 30.28], [7.7, 7.78, 1.19], [5.77, 6.67, 1.98], [5.77, 6.67, 29.49], [7.7, 7.78, 30.28], [7.7, 1.11, 1.19], [5.77, 0.0, 1.98], [5.77, 0.0, 29.49], [7.7, 1.11, 30.28], [9.62, 4.44, 1.19], [7.7, 3.33, 1.98], [7.7, 3.33, 29.49], [9.62, 4.44, 30.28], [11.55, 7.78, 1.19], [9.62, 6.67, 1.98], [9.62, 6.67, 29.49], [11.55, 7.78, 30.28], [11.55, 1.11, 1.19], [9.62, 0.0, 1.98], [9.62, 0.0, 29.49], [11.55, 1.11, 30.28], [13.47, 4.44, 1.19], [11.55, 3.33, 1.98], [11.55, 3.33, 29.49], [13.47, 4.44, 30.28], [15.4, 7.78, 1.19], [13.47, 6.67, 1.98], [13.47, 6.67, 29.49], [15.4, 7.78, 30.28], [1.92, -0.0, 4.33], [1.92, 2.22, 5.12], [1.92, 2.22, 7.48], [3.84, 1.11, 8.27], [3.84, 1.1, 10.64], [1.93, -0.03, 11.45], [1.93, -0.0, 13.84], [1.93, 2.23, 14.56], [1.93, 2.22, 16.92], [1.94, -0.01, 17.64], [1.93, -0.02, 20.03], [3.84, 1.11, 20.84], [3.84, 1.11, 23.2], [1.92, 2.22, 23.99], [1.92, 2.22, 26.35], [1.92, 0.0, 27.14], [3.85, 3.33, 4.33], [3.85, 5.56, 5.12], [3.85, 5.56, 7.48], [5.77, 4.45, 8.26], [5.77, 4.45, 10.62], [3.85, 3.33, 11.4], [3.85, 3.34, 13.76], [3.84, 5.56, 14.55], [3.84, 5.55, 16.92], [3.85, 3.33, 17.72], [3.85, 3.33, 20.07], [5.77, 4.45, 20.85], [5.77, 4.45, 23.21], [3.85, 5.56, 24.0], [3.85, 5.56, 26.35], [3.85, 3.34, 27.14], [5.78, 6.67, 4.33], [5.78, 8.89, 5.12], [5.78, 8.89, 7.48], [7.7, 7.78, 8.27], [7.7, 7.77, 10.63], [5.77, 6.67, 11.4], [5.75, 6.69, 13.76], [5.66, 8.94, 14.53], [5.67, 8.93, 16.95], [5.75, 6.68, 17.71], [5.77, 6.67, 20.07], [7.7, 7.77, 20.84], [7.7, 7.78, 23.2], [5.78, 8.89, 23.99], [5.78, 8.89, 26.35], [5.78, 6.67, 27.14], [5.77, 0.0, 4.33], [5.77, 2.22, 5.12], [5.77, 2.22, 7.48], [7.7, 1.12, 8.24], [7.7, 1.13, 10.59], [5.79, 0.01, 11.38], [5.85, 0.07, 13.72], [5.78, 2.26, 14.55], [5.79, 2.26, 16.92], [5.85, 0.06, 17.74], [5.79, 0.01, 20.09], [7.7, 1.13, 20.88], [7.7, 1.12, 23.23], [5.77, 2.22, 24.0], [5.77, 2.22, 26.35], [5.77, 0.0, 27.14], [7.7, 3.33, 4.34], [7.7, 5.56, 5.12], [7.7, 5.56, 7.48], [9.63, 4.44, 8.26], [9.63, 4.44, 10.62], [7.7, 3.34, 11.39], [7.7, 3.36, 13.74], [7.71, 5.6, 14.55], [7.71, 5.59, 16.92], [7.7, 3.36, 17.73], [7.7, 3.34, 20.08], [9.63, 4.44, 20.86], [9.63, 4.44, 23.21], [7.7, 5.56, 23.99], [7.7, 5.56, 26.35], [7.7, 3.33, 27.14], [9.62, 6.67, 4.33], [9.62, 8.89, 5.12], [9.62, 8.89, 7.48], [11.55, 7.78, 8.26], [11.56, 7.78, 10.62], [9.64, 6.66, 11.4], [9.67, 6.66, 13.75], [9.76, 8.89, 14.52], [9.74, 8.9, 16.95], [9.67, 6.66, 17.72], [9.64, 6.66, 20.07], [11.56, 7.78, 20.86], [11.55, 7.78, 23.21], [9.62, 8.89, 23.99], [9.62, 8.89, 26.35], [9.62, 6.67, 27.14], [9.63, -0.0, 4.33], [9.63, 2.22, 5.12], [9.63, 2.22, 7.48], [11.56, 1.1, 8.28], [11.56, 1.1, 10.64], [9.61, 0.01, 11.38], [9.53, 0.05, 13.72], [9.61, 2.25, 14.55], [9.61, 2.24, 16.92], [9.54, 0.04, 17.75], [9.61, 0.01, 20.1], [11.56, 1.1, 20.84], [11.55, 1.11, 23.2], [9.63, 2.22, 24.0], [9.63, 2.22, 26.35], [9.62, 0.0, 27.14], [11.55, 3.33, 4.33], [11.55, 5.56, 5.12], [11.55, 5.56, 7.48], [13.47, 4.44, 8.26], [13.48, 4.44, 10.62], [11.55, 3.33, 11.41], [11.56, 3.32, 13.76], [11.58, 5.53, 14.55], [11.57, 5.53, 16.92], [11.55, 3.32, 17.71], [11.55, 3.33, 20.07], [13.47, 4.44, 20.85], [13.47, 4.44, 23.21], [11.55, 5.56, 24.0], [11.55, 5.56, 26.35], [11.55, 3.33, 27.14], [13.47, 6.67, 4.33], [13.47, 8.89, 5.11], [13.48, 8.89, 7.47], [15.4, 7.78, 8.26], [15.4, 7.78, 10.62], [13.48, 6.66, 11.4], [13.47, 6.67, 13.75], [13.46, 8.88, 14.55], [13.46, 8.88, 16.92], [13.47, 6.67, 17.72], [13.48, 6.66, 20.07], [15.4, 7.78, 20.86], [15.4, 7.78, 23.21], [13.47, 8.89, 24.0], [13.47, 8.89, 26.36], [13.47, 6.67, 27.14], [7.73, 8.16, 15.69]]}, "notes_on_the_results": {"doubts": ["For the Si vacancy, at the boundary: in DD-PBE0, the program doubts its electronic state at its highest point along [1-10].", "For the Si vacancy, at the boundary: in DD-PBE0, the program doubts its electronic state at its highest point along [11-2].", "For the Si interstitial, at the boundary: in r²SCAN, HSE06, DD-PBE0 and PBEsol, its highest point along [1-10] has a filled level above the crystal's conduction edge, so the defect's own charge there may not be the cell's.", "For the Si interstitial, at the boundary: in DD-PBE0, the program doubts its electronic state at its highest point along [1-10].", "For the Si interstitial, at the boundary: in r²SCAN, HSE06, DD-PBE0 and PBEsol, its highest point along [11-2] has a filled level above the crystal's conduction edge, so the defect's own charge there may not be the cell's.", "For the Si interstitial, at the boundary: in DD-PBE0, the program doubts its electronic state at its highest point along [11-2].", "For the Si vacancy, in the perfect crystal: the final single point at its highest point in any direction is magnetic, which lowers it by 0.08 eV in r²SCAN, and it wasn't relaxed in that state."]}, "run_times": ["search for forms and paths on the learned potential PET-MAD, 3 runs (179 to 217 atoms): 4 to 1,322 s each on 16 vCPUs (AMD EPYC).", "r²SCAN relaxations of forms, paths and saddles in the DFT code, 95 runs (179 to 217 atoms): 52 to 12,472 s each on 8 vCPUs (AMD EPYC, AMD EPYC 9755, Intel Xeon, Intel Xeon 6975P-C).", "search for forms and paths on the learned potential PET-MAD, 61 runs (179 to 217 atoms): 2 to 3,067 s each on 8 vCPUs (AMD EPYC, Intel Xeon).", "r²SCAN single point, with a search for lower electronic states, in the DFT code, 16 runs (179 to 217 atoms): 214 to 6,358 s each on 8 vCPUs (AMD EPYC, AMD EPYC 9755, Intel Xeon).", "HSE06 stresses of the perfect crystal, for its lattice, in the DFT code (2 atoms): 7 s on 16 vCPUs (AMD EPYC).", "HSE06 single point, with a search for lower electronic states, in the DFT code, 10 runs (179 to 217 atoms): 20 to 73 s each on one H100.", "r²SCAN electronic permittivity of the perfect crystal (2 atoms): 3 s on 16 vCPUs (AMD EPYC).", "DD-PBE0 stresses of the perfect crystal, for its lattice, in the DFT code (2 atoms): 12 s on 16 vCPUs (AMD EPYC).", "DD-PBE0 single point, with a search for lower electronic states, in the DFT code, 9 runs (179 to 217 atoms): 21 to 58 s each on one H100.", "PBEsol stresses of the perfect crystal, for its lattice, in the DFT code (2 atoms): 3 s on 16 vCPUs (AMD EPYC).", "PBEsol single point, with a search for lower electronic states, in the DFT code, 12 runs (179 to 217 atoms): 145 to 741 s each on 8 vCPUs (AMD EPYC, AMD EPYC 9755, Intel Xeon).", "r²SCAN band edges of the perfect crystal (2 atoms): 3 s on 16 vCPUs (AMD EPYC).", "HSE06 band edges of the perfect crystal (2 atoms): 5 s on 16 vCPUs (AMD EPYC).", "DD-PBE0 band edges of the perfect crystal (2 atoms): 5 s on 16 vCPUs (AMD EPYC).", "PBEsol band edges of the perfect crystal (2 atoms): 3 s on 16 vCPUs (AMD EPYC).", "HSE06 single point, with a search for lower electronic states, in the DFT code, 2 runs (215 atoms): 22 to 56 s each on one H200.", "DD-PBE0 single point, with a search for lower electronic states, in the DFT code, 3 runs (215 to 216 atoms): 26 to 92 s each on one H200."]}